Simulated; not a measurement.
{"subject": "A substitution in water: the Si–O bond of Si(OH)F₂–OH, attacked in water by OH⁻, with 3 further water molecules", "context": "The molecule can be a dissolved product of etching. The etchant is met in TMAH, KOH and ammonia baths. Clusters and etchants are crossed systematically, so this needn't be a workable etch, and one step's rate isn't a film's etch rate.", "cluster_smiles": "O[Si:1](F)(F)[OH:2]", "etchant_smiles": "[OH-:3]", "numbered_atoms": "1 is the centre, 2 leaves it, and 3 or an atom like it attacks. Protons on N, O, S and halogens are free to move, so the names are of the starting forms.", "total_charge": -1, "method": {"search": "A learned potential (OrbMol-v2), with a correction for the solvent that we fitted to DFT, searched at random for the complexes, intermediates and saddles, with protons passing directly or by way of the other molecules. It kept only paths on which the named etchant breaks the named bond, though a water may bind the centre too, and which leave the cluster's other bonds whole. So an attack by another of the molecules, on another bond or on a capping group may be faster. Most of that search ran on a quicker network that we taught to copy the potential, which then refined the lowest. All structures are closed shells, so no path by way of radicals, or of the solid's own electrons and holes, was searched.", "structures_and_vibrations": "B3LYP-D4 in PySCF, in a C-PCM continuum of water with SMD's radii (but at least 2 Å for metals), then converged the lowest candidates, followed each saddle downhill to both its ends by relaxations in short steps, and gave the vibrations, by differences of its forces. Its basis is def2-SVP on H to F, and def2-TZVP on heavier atoms without the main groups' f functions, with diffuse functions on N, chalcogens and halogens. Every structure, vibration and energy here is from DFT or beyond. ", "energies": "Final energies are single points by PySCF, in the def2-TZVPD basis with density fitting, in SMD's continuum of water at 25 °C, with SMD18's radii for Br and I and at least 2 Å for each metal. Elements past Kr have def2's scalar-relativistic core potentials, and there is no other relativity, no spin–orbit coupling and no counterpoise correction. The second continuum is C-PCM, with 1.2 times the van der Waals radii (1.32 Å for H, and at least 2.4 Å for metals) and no surface tensions. The values in a vacuum are on the same structures. There most ions with two or more negative charges don't bind their last electrons, which only the basis holds in. CCSD(T) is a composite estimate of its basis limit in a vacuum, with ωB97M-V's solvation energy added: Hartree–Fock in quadruple zeta, MP2's correlation extrapolated from triple and quadruple zeta (both by PySCF), and Psi4's DLPNO-CCSD(T) less its local MP2 in triple zeta, with its normal cut-offs, but for a tight one on pairs and looser ones on triples. The bases are jun-cc-pV(n+d)Z for H, B to F and Al to Cl, cc-pwCVnZ for the d block, and aug-cc-pwCVnZ less its highest diffuse shell for the heavier p block, with core potentials from Cu on. The d block's outer cores and the heavier p block's d shells are correlated, and other cores are frozen. On 14 small reactions of ours, the local approximation was 0.014 eV (0.6% of their mean size) from canonical CCSD(T) on average, and at most 0.04 eV (3%), and bound every complex a little too weakly.", "charges_and_bond_orders": "Charges, Wiberg's bond orders (both in intrinsic atomic orbitals) and frontier levels are ωB97M-V's in SMD. Atoms are numbered by their lines in that point's own structure, and angles are in degrees.", "free_energies": "A free energy adds to each method's energy the zero-point and thermal terms of a rigid rotor and harmonic oscillator, with Grimme's free-rotor entropy for soft modes, at 1 mol/L. Each state is the lowest arrangement that was found for it, with no symmetry number or entropy of conformers, so values are for one bond. Changes of conformer and of hydrogen bonds, the moves of protons away from an intermediate's centre or within the reactants' and products' complexes, and a metal's uptake of water are all taken to be fast.", "barriers_and_rates": "The barrier is the largest rise in free energy along the path, from the separate reactants, their complex, or any intermediate that is reached before that rise's top. B3LYP-D4, with estimated thermal terms, judges which minima off the path are so reached. But where such a minimum seemed deep enough to raise the barrier, and its way in lay within about 30 kJ/mol of that top, ωB97M-V at 25 °C settles it for all methods. Every method's barrier is along the path that is lowest by ωB97M-V, which needn't be its own lowest. Rates are Eyring's, with no tunnelling or recrossing. The continuum is that of pure water at 25 °C at every temperature, which is a rough stand-in for a hot or concentrated bath, and its own entropy is counted in the energy. Bringing molecules together costs a gas's entropy here, so a barrier from the separate reactants probably grows too fast with temperature, by roughly 15 kJ/mol in 100 K, and these rates give no reliable activation energy."}, "known_errors": "These calculations missed their check against measurements, in every method. On 31 measured rates of molecules in water, ωB97M-V's barriers are 13 kJ/mol (17%) off on average, which is over a hundredfold in rate. It orders 49 of 53 clearly different pairs of molecules' rates rightly, but its differences are about as far off as the measured ones are large. Against 19 etch rates of Si, Ge and their compounds, each taken as one site's barrier, it's 27 kJ/mol (30%) off, and orders only 16 of 21 clear pairs rightly, so it doesn't predict selectivities. Its 22 activation energies are 30 kJ/mol (51%) too low on average. No molecule tested an oxidation, fluoride's attack on Si, or any bond of Si or Ge but Si–O, and nothing tested HfO₂, ZrO₂, a low-k film or any III–V compound but AlN. For Si–O bonds, ωB97M-V's barriers are 13 kJ/mol (19%) too high on average for four methylsiloxanes with H₃O⁺ and OH⁻, but 30 (30%) too low against six etch rates of silica. Water's own path also runs in such a bath, so a barrier above water's doesn't mean that this etchant slows the step. In our own tests, three new searches in place of the one, with an earlier and less thorough way of following them up, moved 102 barriers by 4 kJ/mol (6%) on average, 13 of them by over 10, and by at most 26. Converging and vibrating the structures again in a triple-zeta basis on every atom moved 21 smaller cases' barriers by 1.2 kJ/mol (1.4%) on average, and by at most 4. The forces leave out the grid's response. Adding it, on a finer grid, moved 34 structures' free energies by 0.3 kJ/mol on average (0.4% of a typical barrier), and by at most 3.", "separate_reactants": {"about": "The zero of every level is the cluster alone at 1 mol/L, and the etchant together with its waters at 1 mol/L, each in the continuum.", "cluster": {"centre": "Si2", "centre's_charge": 2.09, "centre's_neighbours": [{"atoms": "Si2–O3", "group": "OH, which leaves", "length_ang": 1.606, "bond_order": 0.8, "charge": -0.91, "hydrogen_bonds_accepted": 0}, {"atoms": "Si2–O1", "group": "OH", "length_ang": 1.606, "bond_order": 0.8, "charge": -0.91, "hydrogen_bonds_accepted": 0, "angle_from_the_leaving_atom": 106}, {"atoms": "Si2–F4", "group": "F", "length_ang": 1.599, "bond_order": 0.64, "charge": -0.58, "hydrogen_bonds_accepted": 0, "angle_from_the_leaving_atom": 112}, {"atoms": "Si2–F5", "group": "F", "length_ang": 1.599, "bond_order": 0.64, "charge": -0.58, "hydrogen_bonds_accepted": 0, "angle_from_the_leaving_atom": 112}], "highest_filled_eV": -12.436, "lowest_empty_eV": 0.574}, "etchant_with_its_waters": {"molecules": "OH⁻ + 3 H₂O", "highest_filled_eV": -9.85}}, "mechanism": "associative: the centre takes a new group, and the bond breaks afterwards", "lowest_path_found": [{"point": "the reactants' complex", "molecules": "SiHO₂F₂⁻ + 4 H₂O", "free_energy_at_25_C_kJ_per_mol": {"ωB97M-V": -36.2, "PBE0-D3(BJ)": -38.0, "r²SCAN-D4": -40.1, "LC-ωPBE-D3(BJ)": -31.3, "CCSD(T)": -35.0, "ωB97M-V in C-PCM": -41.9}, "energy_without_thermal_terms_by_ωB97M-V_kJ_per_mol": -112.1, "centre": "Si2", "centre's_charge": 1.98, "centre's_neighbours": [{"atoms": "Si2–O5", "group": "O, which leaves", "length_ang": 1.567, "bond_order": 1.02, "charge": -1.1, "hydrogen_bonds_accepted": 2}, {"atoms": "Si2–O1", "group": "OH", "length_ang": 1.628, "bond_order": 0.77, "charge": -0.96, "hydrogen_bonds_accepted": 0, "angle_from_the_leaving_atom": 118}, {"atoms": "Si2–F3", "group": "F", "length_ang": 1.623, "bond_order": 0.6, "charge": -0.6, "hydrogen_bonds_accepted": 0, "angle_from_the_leaving_atom": 113}, {"atoms": "Si2–F4", "group": "F", "length_ang": 1.627, "bond_order": 0.59, "charge": -0.61, "hydrogen_bonds_accepted": 0, "angle_from_the_leaving_atom": 112}]}, {"point": "saddle 1", "what": "Between the two ends of its descents, Si2–O8 forms and H16 moves from O8 to O7.", "unstable_mode_per_cm": "113i", "that_mode_mostly_changes": ["Si2–O8"], "free_energy_at_25_C_kJ_per_mol": {"ωB97M-V": 19.0, "PBE0-D3(BJ)": 19.5, "r²SCAN-D4": 10.3, "LC-ωPBE-D3(BJ)": 25.1, "CCSD(T)": 24.5, "ωB97M-V in C-PCM": 10.0}, "energy_without_thermal_terms_by_ωB97M-V_kJ_per_mol": -58.4, "centre": "Si2", "centre's_charge": 1.99, "centre's_neighbours": [{"atoms": "Si2–O5", "group": "OH, which leaves", "length_ang": 1.62, "bond_order": 0.79, "charge": -0.94, "hydrogen_bonds_accepted": 0}, {"atoms": "Si2–O1", "group": "OH", "length_ang": 1.62, "bond_order": 0.79, "charge": -0.94, "hydrogen_bonds_accepted": 0, "angle_from_the_leaving_atom": 123}, {"atoms": "Si2–F3", "group": "F", "length_ang": 1.623, "bond_order": 0.6, "charge": -0.6, "hydrogen_bonds_accepted": 0, "angle_from_the_leaving_atom": 116}, {"atoms": "Si2–F4", "group": "F", "length_ang": 1.647, "bond_order": 0.56, "charge": -0.63, "hydrogen_bonds_accepted": 0, "angle_from_the_leaving_atom": 98}, {"atoms": "Si2–O8", "group": "OH₂", "length_ang": 2.293, "bond_order": 0.22, "charge": -0.78, "hydrogen_bonds_accepted": 0, "angle_from_the_leaving_atom": 87}], "other_changing_bonds": [{"atoms": "O7–H16", "length_ang": 1.54, "bond_order": 0.2}, {"atoms": "O8–H16", "length_ang": 1.029, "bond_order": 0.66}]}, {"point": "intermediate 1", "what": "an adduct", "molecules": "SiH₃O₃F₂⁻ + 3 H₂O", "free_energy_at_25_C_kJ_per_mol": {"ωB97M-V": -56.5, "PBE0-D3(BJ)": -48.3, "r²SCAN-D4": -52.2, "LC-ωPBE-D3(BJ)": -50.8, "CCSD(T)": -54.6, "ωB97M-V in C-PCM": -58.8}, "energy_without_thermal_terms_by_ωB97M-V_kJ_per_mol": -139.3, "centre": "Si2", "centre's_charge": 1.95, "centre's_neighbours": [{"atoms": "Si2–O5", "group": "OH, which leaves", "length_ang": 1.685, "bond_order": 0.67, "charge": -0.89, "hydrogen_bonds_accepted": 1}, {"atoms": "Si2–O1", "group": "OH", "length_ang": 1.673, "bond_order": 0.71, "charge": -0.93, "hydrogen_bonds_accepted": 0, "angle_from_the_leaving_atom": 120}, {"atoms": "Si2–F3", "group": "F", "length_ang": 1.738, "bond_order": 0.48, "charge": -0.67, "hydrogen_bonds_accepted": 0, "angle_from_the_leaving_atom": 90}, {"atoms": "Si2–F4", "group": "F", "length_ang": 1.709, "bond_order": 0.47, "charge": -0.63, "hydrogen_bonds_accepted": 1, "angle_from_the_leaving_atom": 89}, {"atoms": "Si2–O8", "group": "OH", "length_ang": 1.682, "bond_order": 0.68, "charge": -0.89, "hydrogen_bonds_accepted": 1, "angle_from_the_leaving_atom": 119}]}, {"point": "saddle 2", "what": "Between the two ends of its descents, Si2–O5 breaks, H10 moves from O1 to O6 and H16 moves from O6 to O5.", "unstable_mode_per_cm": "186i", "that_mode_mostly_changes": ["Si2–O5"], "free_energy_at_25_C_kJ_per_mol": {"ωB97M-V": 17.2, "PBE0-D3(BJ)": 17.5, "r²SCAN-D4": 10.0, "LC-ωPBE-D3(BJ)": 22.1, "CCSD(T)": 23.4, "ωB97M-V in C-PCM": 8.2}, "energy_without_thermal_terms_by_ωB97M-V_kJ_per_mol": -58.6, "centre": "Si2", "centre's_charge": 1.98, "centre's_neighbours": [{"atoms": "Si2–O5", "group": "OH₂, which leaves", "length_ang": 2.196, "bond_order": 0.26, "charge": -0.77, "hydrogen_bonds_accepted": 0}, {"atoms": "Si2–O1", "group": "OH", "length_ang": 1.626, "bond_order": 0.8, "charge": -0.96, "hydrogen_bonds_accepted": 0, "angle_from_the_leaving_atom": 86}, {"atoms": "Si2–F3", "group": "F", "length_ang": 1.63, "bond_order": 0.59, "charge": -0.6, "hydrogen_bonds_accepted": 0, "angle_from_the_leaving_atom": 80}, {"atoms": "Si2–F4", "group": "F", "length_ang": 1.655, "bond_order": 0.55, "charge": -0.63, "hydrogen_bonds_accepted": 0, "angle_from_the_leaving_atom": 174}, {"atoms": "Si2–O8", "group": "OH", "length_ang": 1.629, "bond_order": 0.77, "charge": -0.94, "hydrogen_bonds_accepted": 0, "angle_from_the_leaving_atom": 86}], "other_changing_bonds": [{"atoms": "O5–H16", "length_ang": 1.044, "bond_order": 0.62}, {"atoms": "O6–H16", "length_ang": 1.487, "bond_order": 0.23}]}, {"point": "the products' complex", "molecules": "SiH₃O₃F₂⁻ + 3 H₂O", "free_energy_at_25_C_kJ_per_mol": {"ωB97M-V": -56.6, "PBE0-D3(BJ)": -48.4, "r²SCAN-D4": -52.3, "LC-ωPBE-D3(BJ)": -50.8, "CCSD(T)": -54.5, "ωB97M-V in C-PCM": -58.8}, "energy_without_thermal_terms_by_ωB97M-V_kJ_per_mol": -139.2, "centre": "Si2", "centre's_charge": 1.95, "centre's_neighbours": [{"atoms": "Si2–O5", "group": "OH₂, which leaves", "length_ang": 3.95, "bond_order": 0, "charge": -0.87, "hydrogen_bonds_accepted": 0}, {"atoms": "Si2–O1", "group": "OH", "length_ang": 1.673, "bond_order": 0.7, "charge": -0.93, "hydrogen_bonds_accepted": 0}, {"atoms": "Si2–F3", "group": "F", "length_ang": 1.72, "bond_order": 0.48, "charge": -0.66, "hydrogen_bonds_accepted": 0}, {"atoms": "Si2–F4", "group": "F", "length_ang": 1.727, "bond_order": 0.47, "charge": -0.63, "hydrogen_bonds_accepted": 1}, {"atoms": "Si2–O6", "group": "OH", "length_ang": 1.685, "bond_order": 0.67, "charge": -0.89, "hydrogen_bonds_accepted": 1}, {"atoms": "Si2–O7", "group": "OH", "length_ang": 1.682, "bond_order": 0.68, "charge": -0.89, "hydrogen_bonds_accepted": 1}]}], "barrier": {"at_25_C_kJ_per_mol": {"ωB97M-V": 73.7, "PBE0-D3(BJ)": 65.8, "r²SCAN-D4": 62.1, "LC-ωPBE-D3(BJ)": 72.9, "CCSD(T)": 78.0, "ωB97M-V in C-PCM": 67.1}, "range_over_the_methods_kJ_per_mol": 15.9, "that_range_as_percent_of_ωB97M-V's_barrier": 22, "by_ωB97M-V_it_runs": "from intermediate 1 to saddle 2", "its_parts_by_ωB97M-V_kJ_per_mol": {"energy_in_a_vacuum": 77.2, "the_continuum": 3.5, "zero_point_energy": -9.8, "thermal_enthalpy": -2.7, "minus_T_times_entropy": 5.5}, "the_same_rise_by_the_structures'_B3LYP-D4_kJ_per_mol": 64.4}, "rates": [{"celsius": 25, "barrier_by_ωB97M-V_kJ_per_mol": 73.7, "log10_of_the_rate_per_second_with_1_mol_per_L_of_etchant": {"ωB97M-V": -0.1, "PBE0-D3(BJ)": 1.3, "r²SCAN-D4": 1.9, "LC-ωPBE-D3(BJ)": 0.0, "CCSD(T)": -0.9, "ωB97M-V in C-PCM": 1.0}}, {"celsius": 80, "barrier_by_ωB97M-V_kJ_per_mol": 74.6, "log10_of_the_rate_per_second_with_1_mol_per_L_of_etchant": {"ωB97M-V": 1.8, "PBE0-D3(BJ)": 3.0, "r²SCAN-D4": 3.5, "LC-ωPBE-D3(BJ)": 1.9, "CCSD(T)": 1.2, "ωB97M-V in C-PCM": 2.8}}], "another_path": {"mechanism": "associative: the centre takes a new group, and the bond breaks afterwards", "points": ["the reactants' complex", "saddle 1", "intermediate 1", {"point": "saddle 3", "what": "Between the two ends of its descents, H15 moves from O8 to O9 and H17 moves from O9 to O5.", "unstable_mode_per_cm": "946i", "that_mode_mostly_changes": ["O8–H15", "O9–H15"], "free_energy_at_25_C_kJ_per_mol": {"ωB97M-V": 17.6, "PBE0-D3(BJ)": 15.7, "r²SCAN-D4": 4.0, "LC-ωPBE-D3(BJ)": 19.0, "CCSD(T)": 25.5, "ωB97M-V in C-PCM": 10.8}, "energy_without_thermal_terms_by_ωB97M-V_kJ_per_mol": -55.1, "note": "By ωB97M-V, with the thermal terms, it lies under a neighbouring minimum, and so is no barrier from that side.", "centre": "Si2", "centre's_charge": 1.96, "centre's_neighbours": [{"atoms": "Si2–O5", "group": "OH₂, which leaves", "length_ang": 1.873, "bond_order": 0.42, "charge": -0.75, "hydrogen_bonds_accepted": 0}, {"atoms": "Si2–O1", "group": "OH", "length_ang": 1.666, "bond_order": 0.71, "charge": -0.93, "hydrogen_bonds_accepted": 0, "angle_from_the_leaving_atom": 85}, {"atoms": "Si2–F3", "group": "F", "length_ang": 1.643, "bond_order": 0.58, "charge": -0.61, "hydrogen_bonds_accepted": 0, "angle_from_the_leaving_atom": 86}, {"atoms": "Si2–F4", "group": "F", "length_ang": 1.695, "bond_order": 0.52, "charge": -0.65, "hydrogen_bonds_accepted": 0, "angle_from_the_leaving_atom": 174}, {"atoms": "Si2–O6", "group": "OH", "length_ang": 1.644, "bond_order": 0.76, "charge": -0.95, "hydrogen_bonds_accepted": 0, "angle_from_the_leaving_atom": 94}], "other_changing_bonds": [{"atoms": "O5–H17", "length_ang": 1.062, "bond_order": 0.59}, {"atoms": "O8–H15", "length_ang": 1.232, "bond_order": 0.42}, {"atoms": "O9–H15", "length_ang": 1.197, "bond_order": 0.45}, {"atoms": "O9–H17", "length_ang": 1.452, "bond_order": 0.25}]}, {"point": "intermediate 2", "what": "an adduct", "molecules": "SiH₄O₃F₂ + OH⁻ + 2 H₂O", "free_energy_at_25_C_kJ_per_mol": {"ωB97M-V": 20.2, "PBE0-D3(BJ)": 20.7, "r²SCAN-D4": 11.4, "LC-ωPBE-D3(BJ)": 23.5, "CCSD(T)": 26.8, "ωB97M-V in C-PCM": 13.2}, "energy_without_thermal_terms_by_ωB97M-V_kJ_per_mol": -61.5, "centre": "Si2", "centre's_charge": 1.96, "centre's_neighbours": [{"atoms": "Si2–O5", "group": "OH₂, which leaves", "length_ang": 1.917, "bond_order": 0.39, "charge": -0.73, "hydrogen_bonds_accepted": 0}, {"atoms": "Si2–O1", "group": "OH", "length_ang": 1.664, "bond_order": 0.71, "charge": -0.93, "hydrogen_bonds_accepted": 0, "angle_from_the_leaving_atom": 84}, {"atoms": "Si2–F3", "group": "F", "length_ang": 1.64, "bond_order": 0.58, "charge": -0.61, "hydrogen_bonds_accepted": 0, "angle_from_the_leaving_atom": 84}, {"atoms": "Si2–F4", "group": "F", "length_ang": 1.69, "bond_order": 0.52, "charge": -0.65, "hydrogen_bonds_accepted": 0, "angle_from_the_leaving_atom": 173}, {"atoms": "Si2–O6", "group": "OH", "length_ang": 1.632, "bond_order": 0.79, "charge": -0.97, "hydrogen_bonds_accepted": 0, "angle_from_the_leaving_atom": 93}]}, {"point": "saddle 4", "what": "Between the two ends of its descents, Si2–O5 breaks and H15 moves from O8 to O7.", "unstable_mode_per_cm": "785i", "that_mode_mostly_changes": ["O7–H15", "O8–H15"], "free_energy_at_25_C_kJ_per_mol": {"ωB97M-V": 19.0, "PBE0-D3(BJ)": 20.7, "r²SCAN-D4": 10.6, "LC-ωPBE-D3(BJ)": 23.7, "CCSD(T)": 27.1, "ωB97M-V in C-PCM": 14.1}, "energy_without_thermal_terms_by_ωB97M-V_kJ_per_mol": -53.5, "note": "By ωB97M-V, with the thermal terms, it lies under a neighbouring minimum, and so is no barrier from that side.", "centre": "Si2", "centre's_charge": 1.94, "centre's_neighbours": [{"atoms": "Si2–O5", "group": "OH₂, which leaves", "length_ang": 2.026, "bond_order": 0.32, "charge": -0.73, "hydrogen_bonds_accepted": 0}, {"atoms": "Si2–O1", "group": "OH", "length_ang": 1.668, "bond_order": 0.7, "charge": -0.93, "hydrogen_bonds_accepted": 0, "angle_from_the_leaving_atom": 82}, {"atoms": "Si2–F3", "group": "F", "length_ang": 1.643, "bond_order": 0.57, "charge": -0.61, "hydrogen_bonds_accepted": 0, "angle_from_the_leaving_atom": 82}, {"atoms": "Si2–F4", "group": "F", "length_ang": 1.694, "bond_order": 0.52, "charge": -0.65, "hydrogen_bonds_accepted": 0, "angle_from_the_leaving_atom": 169}, {"atoms": "Si2–O8", "group": "OH", "length_ang": 1.6, "bond_order": 0.9, "charge": -1.06, "hydrogen_bonds_accepted": 0, "angle_from_the_leaving_atom": 92}], "other_changing_bonds": [{"atoms": "O7–H15", "length_ang": 1.214, "bond_order": 0.43}, {"atoms": "O8–H15", "length_ang": 1.206, "bond_order": 0.43}]}, "the products' complex"], "barrier_at_25_C_kJ_per_mol": {"ωB97M-V": 76.6, "PBE0-D3(BJ)": 69.0, "r²SCAN-D4": 63.5, "LC-ωPBE-D3(BJ)": 74.5, "CCSD(T)": 81.7, "ωB97M-V in C-PCM": 73.0}}, "other_saddles_or_held_points": {"about": "These are the structures' own B3LYP-D4 energies, with no thermal terms, above the reactants' complex. None is on the paths above.", "list": [{"between": ["intermediate 1", "an adduct"], "is_a_saddle": true, "energy_kJ_per_mol": 56.0, "changing_bonds_ang": ["Si–O 2.42"]}, {"between": ["the products' complex", "an adduct"], "is_a_saddle": true, "energy_kJ_per_mol": 92.6, "changing_bonds_ang": ["Si–O 1.90", "Si–O 1.89", "O–H 1.14", "O–H 1.14", "O–H 1.31", "O–H 1.29"]}]}, "starts_in_the_search": 10359, "series": ["Si–OH, with OH or F on the centre, in which what changes is the number of F groups on the centre", "Si(OH)F₂–OH with each etchant"], "structures_ang": {"the separate cluster": ["O 0.055 1.149 -0.983", "Si -0.096 0.006 0.135", "O 0.892 -1.186 -0.295", "F 0.244 0.556 1.598", "F -1.608 -0.497 0.266", "H -0.466 1.967 -0.954", "H 0.980 -1.995 0.233"], "the reactants' complex": ["O -1.026 1.443 -1.494", "Si -0.974 -0.148 -1.833", "F -2.162 -0.363 -2.918", "F 0.337 -0.387 -2.766", "O -1.034 -1.159 -0.636", "O -1.737 -0.200 1.751", "O 1.258 -1.799 0.527", "O 2.275 0.719 0.763", "O -0.184 1.974 0.990", "H -0.714 1.712 -0.581", "H -1.330 -0.776 2.414", "H -1.507 -0.613 0.868", "H 0.394 -1.609 0.053", "H 1.750 -2.388 -0.063", "H 2.683 0.957 -0.084", "H 1.969 -0.218 0.645", "H 0.725 1.588 0.948", "H -0.725 1.267 1.417"], "saddle 1": ["O 1.573 -1.323 0.823", "Si 0.343 -2.039 0.049", "F 0.656 -2.657 -1.419", "F 0.412 -3.491 0.825", "O -1.212 -1.704 0.355", "O 2.049 1.301 0.949", "O -0.229 2.009 -0.041", "O 0.366 -0.164 -1.270", "O -2.420 0.666 0.203", "H -1.623 -0.805 0.212", "H 2.096 1.546 1.885", "H 1.739 -0.338 0.796", "H -0.231 2.796 -0.604", "H 1.167 1.684 0.607", "H -0.242 -0.274 -2.015", "H 0.115 0.736 -0.838", "H -2.940 0.771 -0.608", "H -1.617 1.286 0.092"], "intermediate 1": ["O 1.747 0.738 -2.423", "Si 0.597 0.791 -1.209", "F 0.324 2.485 -1.491", "F 0.860 -0.873 -0.923", "O 1.059 1.115 0.378", "O -0.147 -2.437 1.125", "O 0.601 -0.268 2.702", "O -1.016 0.454 -1.548", "O -2.520 -1.190 0.159", "H 1.883 1.593 -2.857", "H 1.042 2.059 0.592", "H 0.077 -1.777 1.821", "H 0.757 0.251 1.874", "H -0.157 0.162 3.125", "H -1.529 1.242 -1.777", "H 0.257 -2.038 0.329", "H -2.034 -0.598 -0.457", "H -1.801 -1.709 0.579"], "saddle 2": ["O -2.030 0.445 0.641", "Si -1.681 0.865 -0.891", "F -1.628 2.453 -1.253", "F -3.204 0.671 -1.510", "O 0.331 1.351 -0.157", "O 0.145 0.048 1.974", "O 1.503 -1.263 -1.558", "O -0.934 -0.153 -1.920", "O 1.608 -1.897 1.084", "H -1.252 0.294 1.280", "H 1.041 -1.166 1.509", "H 2.247 -0.660 -1.708", "H -0.001 -0.447 -1.753", "H 1.568 -1.511 -0.596", "H 0.343 0.499 2.807", "H 0.406 0.890 0.776", "H 0.396 2.304 0.007", "H 1.142 -2.726 1.269"], "the products' complex": ["O -2.244 -2.163 0.283", "Si -1.390 -0.811 -0.209", "F -2.806 -0.229 -0.994", "F 0.037 -1.382 0.577", "O 2.035 0.261 -1.858", "O -1.339 0.559 0.772", "O -0.545 -0.823 -1.664", "O 0.770 2.114 1.584", "O 2.421 -0.035 0.948", "H -1.715 -2.783 0.804", "H 1.990 0.806 1.224", "H 1.129 -0.119 -1.835", "H -1.081 -0.535 -2.417", "H -2.078 1.164 0.610", "H 1.658 -0.643 0.878", "H 2.316 0.215 -0.920", "H 0.000 1.573 1.280", "H 0.841 2.831 0.937"], "saddle 3": ["O -0.595 1.250 2.316", "Si -0.314 -0.305 1.789", "F 0.986 -1.145 2.342", "F -1.279 -0.982 3.007", "O 0.891 0.489 0.594", "O -1.197 -1.014 0.597", "O 1.804 -1.301 -1.191", "O -0.583 -0.477 -1.958", "O -0.156 1.796 -1.264", "H -1.241 1.302 3.035", "H 1.384 -0.173 0.033", "H -0.986 -0.840 -0.363", "H 0.948 -1.089 -1.663", "H 2.509 -0.974 -1.770", "H -0.443 0.720 -1.703", "H -1.199 -0.625 -2.689", "H 0.451 1.142 -0.118", "H -0.981 2.226 -0.992"], "intermediate 2": ["O -0.538 1.214 2.324", "Si -0.272 -0.321 1.738", "F 1.050 -1.158 2.231", "F -1.214 -1.051 2.937", "O 0.961 0.555 0.560", "O -1.139 -0.959 0.512", "O 1.880 -1.020 -1.340", "O -0.549 -0.489 -1.961", "O -0.251 1.971 -1.304", "H -1.181 1.245 3.047", "H 1.433 -0.075 -0.068", "H -0.918 -0.780 -0.470", "H 0.931 -0.930 -1.714", "H 1.974 -1.949 -1.083", "H -0.478 1.050 -1.689", "H -1.112 -0.879 -2.644", "H 0.519 1.223 -0.053", "H -1.095 2.353 -1.021"], "saddle 4": ["O -2.608 0.792 -0.278", "Si -1.279 0.526 -1.250", "F -1.344 -0.787 -2.236", "F -1.842 1.535 -2.489", "O -0.899 -0.895 0.143", "O -0.006 0.300 2.397", "O 1.856 0.555 0.548", "O 0.140 1.227 -1.020", "O 1.567 -1.950 -0.227", "H -3.194 1.482 -0.622", "H -0.710 -0.499 1.038", "H 0.261 -0.323 3.089", "H -0.069 -1.401 -0.070", "H 2.609 1.160 0.496", "H 1.004 0.905 -0.241", "H 0.815 0.457 1.845", "H 1.828 -2.055 -1.154", "H 1.870 -1.030 0.031"]}, "run_times": ["search by a learned potential (OrbMol-v2) plus a model of solvation, 2 runs (11 to 18 atoms): 298 to 969 s each on 16 vCPUs (AMD EPYC).", "convergence of saddles, with the descents to their ends, by B3LYP-D4 in C-PCM water, in PySCF, 6 runs (18 atoms): 184 to 334 s each on 8 vCPUs (AMD EPYC).", "relaxation of the lowest candidates by B3LYP-D4 in C-PCM water, in PySCF, 4 runs (18 atoms): 174 to 274 s each on 8 vCPUs (AMD EPYC, Intel Xeon).", "vibrations by B3LYP-D4 in C-PCM water, in PySCF, 8 runs (18 atoms): 195 to 361 s each on 16 vCPUs (AMD EPYC, Intel Xeon).", "def2-TZVPD single points in PySCF, in four functionals in SMD water, and in ωB97M-V also in C-PCM and a vacuum, 12 runs (3 to 18 atoms): 18 to 374 s each on 4 vCPUs (AMD EPYC, Intel Xeon).", "search by a learned potential (OrbMol-v2) plus a model of solvation, 2 runs (3 to 7 atoms): 10 to 118 s each on 4 vCPUs (AMD EPYC).", "relaxation of the lowest candidates by B3LYP-D4 in C-PCM water, in PySCF, 3 runs (3 to 11 atoms): 17 to 108 s each on 4 vCPUs (AMD EPYC).", "vibrations by B3LYP-D4 in C-PCM water, in PySCF, 3 runs (3 to 11 atoms): 7 to 101 s each on 4 vCPUs (AMD EPYC)."]}